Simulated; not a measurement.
{"formula": "Ra2CmOsO6", "space_group": "Fm-3m", "property": "effective masses", "method": {"name": "r²SCAN without spin–orbit coupling or phonons, as the bare bands' conductivity masses, averaged over each edge's carriers at 300 K", "program": "The DFT code and BoltzTraP2 26.3.1", "known_error": "We have no test on magnets or on f bands, whose masses depend strongly on the functional."}, "notes": ["The distance to the next band is the least at one k-point, among the states within 0.1 eV of the edge.", "A density-of-states mass is that of one band with both spins which would hold as many carriers.", "The moments are held in their order, which a real crystal may have lost at 300 K. Another order, even of nearly the same energy, can halve or double a heavy mass.", "In reality an actinide's 5f bands are much changed by spin–orbit coupling and by correlation, which are left out, so the figures for any edge that is made of them are only a rough guide.", "The remaining notes are on the crystal's structure and ground state.", "Nearly all the compounds of Cm and Ra from which the hull is built are copies of like elements' compounds, so a missing competing phase is likelier than usual.", "With spin–orbit coupling a gap in r²SCAN is usually too narrow, so it needn't be nearer the real one than the gap without.", "The magnetic orders were compared without spin–orbit coupling, which is strong on Os, and can change which is lowest.", "r²SCAN can choose the wrong magnetic order, or give one to a crystal that really has none."], "caution": "Some of these results are doubtful; see the notes after them.", "values": {"electron_mass_mₑ": 0.5, "electron_density_of_states_mass_mₑ": 0.94, "effective_density_of_conduction_states_at_300_K_per_cm3": 2.3e+19, "conduction_bottom_at": "X", "distance_to_the_next_conduction_band_of_its_spin_eV": 1.01, "distance_to_the_conduction_bottom_of_the_other_spin_eV": 2.63, "hole_mass_mₑ": 2.3, "hole_density_of_states_mass_mₑ": 6.8, "effective_density_of_valence_states_at_300_K_per_cm3": 4.5e+20, "valence_top_at": "X", "distance_to_the_next_valence_band_of_its_spin_eV": 0.0, "distance_to_the_valence_top_of_the_other_spin_eV": 0.53}, "structure": {"cell": {"a": 8.564}, "sites": [["Ra", "8c", 0.25, 0.25, 0.25], ["Cm", "4a", 0, 0, 0], ["Os", "4b", 0.5, 0.5, 0.5], ["O", "24e", 0.2691, 0, 0]], "relaxed_in": "r²SCAN", "starting_structure": "a guess, made by putting other elements into another crystal's structure, with its cell estimated from like compounds, by learned potentials and a fit to DFT's volumes"}, "ground_state": {"method": "r²SCAN", "program": "dft", "energy_above_hull_meV_per_atom": 0, "magnetic_order": "ferrimagnetic"}, "notes_on_the_results": {"notes": ["Two bands of one spin meet at the valence top, to within 5 meV.", "The gap of these bands, 0.60 eV, is well under HSE06's, 1.76, so their edges may be other states than the real ones, or have other shapes.", "The remaining notes are on the crystal's structure and ground state.", "Without a U, the gap in r²SCAN of a compound with moments on an open d shell can be several times too narrow."]}, "run_times": {"this_property": ["r²SCAN single point with band energies (10 atoms, 6×6×6 k-mesh, bands at 20 k-points, spin-polarised): 54 s on 4 vCPUs (Intel Xeon).", "r²SCAN single point with band energies, 5 runs (10 atoms, 6×6×6 k-mesh, spin-polarised): from 11 s (bands at 67 k-points) to 45 s (bands at 320 k-points) on 16 vCPUs (Intel Xeon), summing to 2.2 min.", "BoltzTraP2, band interpolation and Boltzmann transport (10 atoms, 6 bands, 362 irreducible k-points): 12 s on 4 vCPUs (AMD EPYC).", "Together these used 39 vCPU-minutes."]}}